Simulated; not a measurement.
{"series": "Thermal ALD from Rh(cod)Cp and O2 and then H2", "what_changes": "the film or its face", "about": "These values are gathered from the members' own records, and the series may have further members that aren't given here. A pair of members is compared in the methods that have both. The methods disagree on it if two put it in opposite orders, each by more than any stated margin, and it's otherwise too close to tell if one is within that margin. Signs are counted likewise. A percentage is null where the mean size is within the margin. Agreement between methods doesn't show that they're right.", "quantities": [{"quantity": "the lowest temperature at which the film grows, limited or not, in K", "methods_and_checks": ["Our own mean-field simulations of thermal ALD on one face of the film, every 25 °C from 50 to 650 °C, with rate constants from plane-wave DFT: rev-vdW-DF2's structures and vibrations, and each functional's single points. Doses are 10 Pa of the precursor for 2 s and 100 Pa of each co-reactant for 10 s. optB88-vdW is close kin to rev-vdW-DF2, and RPBE has no dispersion, which can give a molecule a false barrier to landing. The model has only the film's own surface and buries free carbon only where a quantity says so, so it can miss the decomposition that ends a real window. It assumes that by-products never return, so that an uphill cycle can run, that a dose of Si or B limits itself, and that just one layer of a compound film can react in a cycle, and mixes freely. It also assumes that H and a co-reactant's own species don't crowd the precursor's, though in DFT's layers they do. Many windows rest on that, so a note gives rev-vdW-DF2's value with shared crowding where it differs. Each cycle has its own list of steps, whose choice can change a carbon-bearing precursor's growth hundreds of times, and decide whether there is any. A full layer can jam, since a step's products need their whole size in it, which can give a false lack of growth. Growth can be very sensitive to those sizes: making one residue 7% smaller cut one cycle's a hundredfold, and giving fragments that differ only in H their own sizes, in place of one, moved some onsets by over 200 K, in several functionals alike. Growth counts as the film's where it's near its composition, the precursor doesn't go on depositing with its residues, and no one foreign solid stays favoured, with over one atom a nm² of its foreign elements on the face, through all the doses (in unlimited growth, the precursor's) of the last cycle, or of most of the last ones where they swing. One usually is after some dose, so a real film may be impure. Growth doesn't count as self-limited where a longer dose of the precursor, or of a co-reactant with Al or Zn, was found to raise the deposit steeply, to several layers. All four functionals put every checked deposition from a halide, a carbonyl or RuO4 too far uphill, by about half of its enthalpy's mean size, so a lack of growth, or etching, may be false even where they agree. This model missed our pass mark against published processes (70% of each outcome right, and temperatures within 50 K, better than guessing their median and 75% in order). So did an earlier version, whose cases guided its changes. It ran at its own doses, on flat faces, and is fitted to no case, but wasn't built blind to any. Growth counted, self-limited or not, at any temperature that the paper tried, unless one foreign solid stayed favoured. The figures are rev-vdW-DF2's. Its new cases are too few for a pass. Of 6 processes that grew the metal, it grew it in 3, but all of those are just old cases with one more dose. In 6 that grew an oxide or a nitride, it grew no metal, but nothing else either. For 7 precursors, its temperatures of decomposition were a mean 219 K from the published ones (42% of the absolute temperature; +162 K with its sign), or 120 K (23%; +40 K) if their carbon can become graphite, against 85 K for guessing their median. Many of the published ones are only upper bounds, and one is disputed. On the old cases, which are no test of the changes, it grew the metal in 19 of the 24 that did (RPBE in 4, and rev-vdW-DF2 in 2 if every adsorbate crowds every other), and wrongly in 3 of the 11 that didn't. It was off by 78 K (16%; +58 K) in 18 lowest reported temperatures of growth, against 47 K for guessing, and by 267 K (50%; +255 K) in 8 of decomposition, or 126 K (24%; +37 K) with graphite, against 86 K. Temperatures outside 50 to 650 °C count as those ends, and without graphite 9 of the 15 precursors didn't decompose below 650 °C. Most of the processes that grew the metal burn the ligands of Ru, Rh or Ir, and none confirms the model's growth from a chloride, or of a silicide or an aluminide. The model also missed our pass mark on published processes for Co, Cu, Ni, Pt, W and four nitrides, with no silicide or aluminide among them. They were listed beforehand, but the model was then changed after runs on closely related cycles, and a few weren't calculated. In rev-vdW-DF2 it grew the metal in 13 of 15 that did (7 if every adsorbate crowds every other, and 4 in RPBE), though two of those were only a Cu precursor's own decomposition. The count stayed at 13 until more of nitrogen's steps were added, which made it 14, but that came after these results had been seen, so the gain is no test. It grew the metal in just 2 of 12 more that had been set aside as poorer tests. It grew a conducting nitride in 2 of 10 that did, and only from 450 °C. Of 28 that gave an oxide, another nitride or nothing, it wrongly grew the conductor in 11 (4 with that crowding), and nothing in 14. With O₂ or O₃ as the only co-reactant, all 12 processes of Co, Cu, Ni and W really gave oxides, but it gave the metal in 7. It was off by a mean 122 K (23% of the absolute temperature; +89 K with its sign) in 11 lowest reported temperatures of growth, most of all on the nitrides, against 79 K for guessing their median. In 11 temperatures of decomposition, many only bounds and none on Cu or Ni, it was off by 264 K (51%; +264 K), or 135 K (26%; +84 K) with graphite, against 66 K. Those figures count as 650 °C the 2 that didn't grow below that, and the 7 that didn't decompose (1 with graphite)."], "members": [{"member": "Rh(100)", "note": "None up to 923 K in RPBE. With shared crowding, 523 K. At 275 °C rev-vdW-DF2 favours solid C after Rh(cod)Cp, by 0.59 eV an atom; and RhO2 after O2, by 0.46 eV an atom. The model keeps such atoms on top, for another dose to remove, so a real film may be less pure, or that solid. The precursor's carbon has no sink in the model's main runs, so any that stays shuts the face, and limits the growth by assumption. A lack of deposition by the precursor alone, or a window's upper end, is therefore no sign that it's stable. In the other limit, if its carbon can also become graphite with no barrier, which may be too easy, the precursor alone first goes on depositing at 275 °C in rev-vdW-DF2. Only bare C atoms and chains become graphite, so any other fragments can jam the face, and delay that by over 100 K. RhO2 leaves as fast as its vapour pressure in the model allows at 350 to 425 °C in RPBE. That rate is an upper bound, and the pressure can be several powers of ten off, so any etching, onset or end of growth there is unsure. Up to 400 °C the film is etched as RhO2 in only some functionals (375 to 400 °C in RPBE), so that may be their error. At 375 °C that gas's vapour pressure is about 1e-17 Pa in rev-vdW-DF2, 1e-23 Pa in r²SCAN+rVV10, 1e-18 Pa in optB88-vdW and 1e-5 Pa in RPBE. Near or below the simulated amounts of O*, DFT's layers rebuild the face or react, so their saturation is unsure, and a real face may go on reacting.", "rev-vdW-DF2": 423.0, "r²SCAN+rVV10": 448.0, "optB88-vdW": 448.0}, {"member": "Rh(111)", "note": "None up to 923 K in RPBE. With shared crowding, 573 K. At 300 °C rev-vdW-DF2 favours solid C after Rh(cod)Cp, by 0.87 eV an atom; and RhO2 after O2, by 0.40 eV an atom. The model keeps such atoms on top, for another dose to remove, so a real film may be less pure, or that solid. The precursor's carbon has no sink in the model's main runs, so any that stays shuts the face, and limits the growth by assumption. A lack of deposition by the precursor alone, or a window's upper end, is therefore no sign that it's stable. In the other limit, if its carbon can also become graphite with no barrier, which may be too easy, the precursor alone first goes on depositing at 375 °C in rev-vdW-DF2. Only bare C atoms and chains become graphite, so any other fragments can jam the face, and delay that by over 100 K. RhO2 leaves as fast as its vapour pressure in the model allows at 350 to 400 °C in RPBE. That rate is an upper bound, and the pressure can be several powers of ten off, so any etching, onset or end of growth there is unsure. At 150 °C in optB88-vdW the cycles don't settle, but swing, and their mean is given. Such swings need the model's uniform layer, and may not be real. Up to 400 °C the film is etched as RhO2 in only some functionals (375 to 400 °C in RPBE), so that may be their error. At 375 °C that gas's vapour pressure is about 1e-17 Pa in rev-vdW-DF2, 1e-23 Pa in r²SCAN+rVV10, 1e-18 Pa in optB88-vdW and 1e-5 Pa in RPBE.", "rev-vdW-DF2": 448.0, "r²SCAN+rVV10": 448.0, "optB88-vdW": 423.0}, {"member": "Rh(211)", "note": "None up to 923 K in RPBE. With shared crowding, 473 K. At 300 °C rev-vdW-DF2 favours solid C after Rh(cod)Cp, by 0.91 eV an atom; and RhO2 after O2, by 0.44 eV an atom. The model keeps such atoms on top, for another dose to remove, so a real film may be less pure, or that solid. In the model all sites are alike, and each fragment and top has the best place that was found, so on this face every site can act as the step's edge, and the terraces have no paths of their own. As the precursor lands, a ligand already lets go of much of its hold on the metal, so its binding includes that, and its first barriers aren't those of the whole molecule. Whether a search finds such a form is partly chance, and can make similar precursors' binding differ by over 2 eV. The precursor's carbon has no sink in the model's main runs, so any that stays shuts the face, and limits the growth by assumption. A lack of deposition by the precursor alone, or a window's upper end, is therefore no sign that it's stable. In the other limit, if its carbon can also become graphite with no barrier, which may be too easy, the precursor alone first goes on depositing at 300 °C in rev-vdW-DF2. Only bare C atoms and chains become graphite, so any other fragments can jam the face, and delay that by over 100 K. RhO2 leaves as fast as its vapour pressure in the model allows at 350 to 425 °C in RPBE. That rate is an upper bound, and the pressure can be several powers of ten off, so any etching, onset or end of growth there is unsure. At 200 °C in r²SCAN+rVV10; 50 °C in RPBE the cycles don't settle, but swing, and their mean is given. Such swings need the model's uniform layer, and may not be real. Up to 400 °C the film is etched as RhO2 in only some functionals (375 to 400 °C in RPBE), so that may be their error. At 375 °C that gas's vapour pressure is about 1e-17 Pa in rev-vdW-DF2, 1e-23 Pa in r²SCAN+rVV10, 1e-18 Pa in optB88-vdW and 1e-5 Pa in RPBE. Near or below the simulated amounts of O*, DFT's layers rebuild the face or react, so their saturation is unsure, and a real face may go on reacting.", "rev-vdW-DF2": 448.0, "r²SCAN+rVV10": 448.0, "optB88-vdW": 473.0}], "agreement": {"margin": 25.0, "all methods": {"on_each_member's_sign": {"agree": 3, "disagree": 0}, "on_each_pair's_order": {"agree": 0, "disagree": 0, "too_close_to_tell": 3}}, "r²SCAN+rVV10 against rev-vdW-DF2": {"on_each_member's_sign": {"agree": 3, "disagree": 0}, "on_each_pair's_order": {"agree": 0, "disagree": 0, "too_close_to_tell": 3}, "mean_difference": 8.33, "mean_absolute_difference_as_percent_of_the_mean_size": 1.9, "mean_absolute_difference_in_changes_between_members_as_percent_of_their_mean_size": null}, "optB88-vdW against rev-vdW-DF2": {"on_each_member's_sign": {"agree": 3, "disagree": 0}, "on_each_pair's_order": {"agree": 0, "disagree": 0, "too_close_to_tell": 3}, "mean_difference": 8.33, "mean_absolute_difference_as_percent_of_the_mean_size": 5.7, "mean_absolute_difference_in_changes_between_members_as_percent_of_their_mean_size": null}}}, {"quantity": "the lowest temperature at which one dose of the precursor by itself leaves a C atom a nm² in broken ligands, in K", "methods_and_checks": ["Our own mean-field simulations of thermal ALD on one face of the film, every 25 °C from 50 to 650 °C, with rate constants from plane-wave DFT: rev-vdW-DF2's structures and vibrations, and each functional's single points. Doses are 10 Pa of the precursor for 2 s and 100 Pa of each co-reactant for 10 s. optB88-vdW is close kin to rev-vdW-DF2, and RPBE has no dispersion, which can give a molecule a false barrier to landing. The model has only the film's own surface and buries free carbon only where a quantity says so, so it can miss the decomposition that ends a real window. It assumes that by-products never return, so that an uphill cycle can run, that a dose of Si or B limits itself, and that just one layer of a compound film can react in a cycle, and mixes freely. It also assumes that H and a co-reactant's own species don't crowd the precursor's, though in DFT's layers they do. Many windows rest on that, so a note gives rev-vdW-DF2's value with shared crowding where it differs. Each cycle has its own list of steps, whose choice can change a carbon-bearing precursor's growth hundreds of times, and decide whether there is any. A full layer can jam, since a step's products need their whole size in it, which can give a false lack of growth. Growth can be very sensitive to those sizes: making one residue 7% smaller cut one cycle's a hundredfold, and giving fragments that differ only in H their own sizes, in place of one, moved some onsets by over 200 K, in several functionals alike. Growth counts as the film's where it's near its composition, the precursor doesn't go on depositing with its residues, and no one foreign solid stays favoured, with over one atom a nm² of its foreign elements on the face, through all the doses (in unlimited growth, the precursor's) of the last cycle, or of most of the last ones where they swing. One usually is after some dose, so a real film may be impure. Growth doesn't count as self-limited where a longer dose of the precursor, or of a co-reactant with Al or Zn, was found to raise the deposit steeply, to several layers. All four functionals put every checked deposition from a halide, a carbonyl or RuO4 too far uphill, by about half of its enthalpy's mean size, so a lack of growth, or etching, may be false even where they agree. This model missed our pass mark against published processes (70% of each outcome right, and temperatures within 50 K, better than guessing their median and 75% in order). So did an earlier version, whose cases guided its changes. It ran at its own doses, on flat faces, and is fitted to no case, but wasn't built blind to any. Growth counted, self-limited or not, at any temperature that the paper tried, unless one foreign solid stayed favoured. The figures are rev-vdW-DF2's. Its new cases are too few for a pass. Of 6 processes that grew the metal, it grew it in 3, but all of those are just old cases with one more dose. In 6 that grew an oxide or a nitride, it grew no metal, but nothing else either. For 7 precursors, its temperatures of decomposition were a mean 219 K from the published ones (42% of the absolute temperature; +162 K with its sign), or 120 K (23%; +40 K) if their carbon can become graphite, against 85 K for guessing their median. Many of the published ones are only upper bounds, and one is disputed. On the old cases, which are no test of the changes, it grew the metal in 19 of the 24 that did (RPBE in 4, and rev-vdW-DF2 in 2 if every adsorbate crowds every other), and wrongly in 3 of the 11 that didn't. It was off by 78 K (16%; +58 K) in 18 lowest reported temperatures of growth, against 47 K for guessing, and by 267 K (50%; +255 K) in 8 of decomposition, or 126 K (24%; +37 K) with graphite, against 86 K. Temperatures outside 50 to 650 °C count as those ends, and without graphite 9 of the 15 precursors didn't decompose below 650 °C. Most of the processes that grew the metal burn the ligands of Ru, Rh or Ir, and none confirms the model's growth from a chloride, or of a silicide or an aluminide. The model also missed our pass mark on published processes for Co, Cu, Ni, Pt, W and four nitrides, with no silicide or aluminide among them. They were listed beforehand, but the model was then changed after runs on closely related cycles, and a few weren't calculated. In rev-vdW-DF2 it grew the metal in 13 of 15 that did (7 if every adsorbate crowds every other, and 4 in RPBE), though two of those were only a Cu precursor's own decomposition. The count stayed at 13 until more of nitrogen's steps were added, which made it 14, but that came after these results had been seen, so the gain is no test. It grew the metal in just 2 of 12 more that had been set aside as poorer tests. It grew a conducting nitride in 2 of 10 that did, and only from 450 °C. Of 28 that gave an oxide, another nitride or nothing, it wrongly grew the conductor in 11 (4 with that crowding), and nothing in 14. With O₂ or O₃ as the only co-reactant, all 12 processes of Co, Cu, Ni and W really gave oxides, but it gave the metal in 7. It was off by a mean 122 K (23% of the absolute temperature; +89 K with its sign) in 11 lowest reported temperatures of growth, most of all on the nitrides, against 79 K for guessing their median. In 11 temperatures of decomposition, many only bounds and none on Cu or Ni, it was off by 264 K (51%; +264 K), or 135 K (26%; +84 K) with graphite, against 66 K. Those figures count as 650 °C the 2 that didn't grow below that, and the 7 that didn't decompose (1 with graphite)."], "members": [{"member": "Rh(100)", "note": "None up to 923 K in RPBE. Perhaps lower in rev-vdW-DF2, r²SCAN+rVV10 and optB88-vdW. The precursor's carbon has no sink in the model's main runs, so any that stays shuts the face, and limits the growth by assumption. A lack of deposition by the precursor alone, or a window's upper end, is therefore no sign that it's stable. In the other limit, if its carbon can also become graphite with no barrier, which may be too easy, the precursor alone first goes on depositing at 275 °C in rev-vdW-DF2. Only bare C atoms and chains become graphite, so any other fragments can jam the face, and delay that by over 100 K.", "rev-vdW-DF2": 323.0, "r²SCAN+rVV10": 323.0, "optB88-vdW": 323.0}, {"member": "Rh(111)", "note": "None up to 923 K in RPBE. Perhaps lower in rev-vdW-DF2, r²SCAN+rVV10 and optB88-vdW. The precursor's carbon has no sink in the model's main runs, so any that stays shuts the face, and limits the growth by assumption. A lack of deposition by the precursor alone, or a window's upper end, is therefore no sign that it's stable. In the other limit, if its carbon can also become graphite with no barrier, which may be too easy, the precursor alone first goes on depositing at 375 °C in rev-vdW-DF2. Only bare C atoms and chains become graphite, so any other fragments can jam the face, and delay that by over 100 K.", "rev-vdW-DF2": 323.0, "r²SCAN+rVV10": 323.0, "optB88-vdW": 323.0}, {"member": "Rh(211)", "note": "None up to 923 K in RPBE. Perhaps lower in rev-vdW-DF2, r²SCAN+rVV10 and optB88-vdW. In the model all sites are alike, and each fragment and top has the best place that was found, so on this face every site can act as the step's edge, and the terraces have no paths of their own. As the precursor lands, a ligand already lets go of much of its hold on the metal, so its binding includes that, and its first barriers aren't those of the whole molecule. Whether a search finds such a form is partly chance, and can make similar precursors' binding differ by over 2 eV. The precursor's carbon has no sink in the model's main runs, so any that stays shuts the face, and limits the growth by assumption. A lack of deposition by the precursor alone, or a window's upper end, is therefore no sign that it's stable. In the other limit, if its carbon can also become graphite with no barrier, which may be too easy, the precursor alone first goes on depositing at 300 °C in rev-vdW-DF2. Only bare C atoms and chains become graphite, so any other fragments can jam the face, and delay that by over 100 K.", "rev-vdW-DF2": 323.0, "r²SCAN+rVV10": 323.0, "optB88-vdW": 323.0}], "agreement": {"margin": 25.0, "all methods": {"on_each_member's_sign": {"agree": 3, "disagree": 0}, "on_each_pair's_order": {"agree": 0, "disagree": 0, "too_close_to_tell": 3}}, "r²SCAN+rVV10 against rev-vdW-DF2": {"on_each_member's_sign": {"agree": 3, "disagree": 0}, "on_each_pair's_order": {"agree": 0, "disagree": 0, "too_close_to_tell": 3}, "mean_difference": 0.0, "mean_absolute_difference_as_percent_of_the_mean_size": 0.0, "mean_absolute_difference_in_changes_between_members_as_percent_of_their_mean_size": null}, "optB88-vdW against rev-vdW-DF2": {"on_each_member's_sign": {"agree": 3, "disagree": 0}, "on_each_pair's_order": {"agree": 0, "disagree": 0, "too_close_to_tell": 3}, "mean_difference": 0.0, "mean_absolute_difference_as_percent_of_the_mean_size": 0.0, "mean_absolute_difference_in_changes_between_members_as_percent_of_their_mean_size": null}}}, {"quantity": "the lowest temperature at which the precursor by itself goes on depositing if its carbon can also become graphite with no barrier, in K", "methods_and_checks": ["Our own mean-field simulations of thermal ALD on one face of the film, every 25 °C from 50 to 650 °C, with rate constants from plane-wave DFT: rev-vdW-DF2's structures and vibrations, and each functional's single points. Doses are 10 Pa of the precursor for 2 s and 100 Pa of each co-reactant for 10 s. optB88-vdW is close kin to rev-vdW-DF2, and RPBE has no dispersion, which can give a molecule a false barrier to landing. The model has only the film's own surface and buries free carbon only where a quantity says so, so it can miss the decomposition that ends a real window. It assumes that by-products never return, so that an uphill cycle can run, that a dose of Si or B limits itself, and that just one layer of a compound film can react in a cycle, and mixes freely. It also assumes that H and a co-reactant's own species don't crowd the precursor's, though in DFT's layers they do. Many windows rest on that, so a note gives rev-vdW-DF2's value with shared crowding where it differs. Each cycle has its own list of steps, whose choice can change a carbon-bearing precursor's growth hundreds of times, and decide whether there is any. A full layer can jam, since a step's products need their whole size in it, which can give a false lack of growth. Growth can be very sensitive to those sizes: making one residue 7% smaller cut one cycle's a hundredfold, and giving fragments that differ only in H their own sizes, in place of one, moved some onsets by over 200 K, in several functionals alike. Growth counts as the film's where it's near its composition, the precursor doesn't go on depositing with its residues, and no one foreign solid stays favoured, with over one atom a nm² of its foreign elements on the face, through all the doses (in unlimited growth, the precursor's) of the last cycle, or of most of the last ones where they swing. One usually is after some dose, so a real film may be impure. Growth doesn't count as self-limited where a longer dose of the precursor, or of a co-reactant with Al or Zn, was found to raise the deposit steeply, to several layers. All four functionals put every checked deposition from a halide, a carbonyl or RuO4 too far uphill, by about half of its enthalpy's mean size, so a lack of growth, or etching, may be false even where they agree. This model missed our pass mark against published processes (70% of each outcome right, and temperatures within 50 K, better than guessing their median and 75% in order). So did an earlier version, whose cases guided its changes. It ran at its own doses, on flat faces, and is fitted to no case, but wasn't built blind to any. Growth counted, self-limited or not, at any temperature that the paper tried, unless one foreign solid stayed favoured. The figures are rev-vdW-DF2's. Its new cases are too few for a pass. Of 6 processes that grew the metal, it grew it in 3, but all of those are just old cases with one more dose. In 6 that grew an oxide or a nitride, it grew no metal, but nothing else either. For 7 precursors, its temperatures of decomposition were a mean 219 K from the published ones (42% of the absolute temperature; +162 K with its sign), or 120 K (23%; +40 K) if their carbon can become graphite, against 85 K for guessing their median. Many of the published ones are only upper bounds, and one is disputed. On the old cases, which are no test of the changes, it grew the metal in 19 of the 24 that did (RPBE in 4, and rev-vdW-DF2 in 2 if every adsorbate crowds every other), and wrongly in 3 of the 11 that didn't. It was off by 78 K (16%; +58 K) in 18 lowest reported temperatures of growth, against 47 K for guessing, and by 267 K (50%; +255 K) in 8 of decomposition, or 126 K (24%; +37 K) with graphite, against 86 K. Temperatures outside 50 to 650 °C count as those ends, and without graphite 9 of the 15 precursors didn't decompose below 650 °C. Most of the processes that grew the metal burn the ligands of Ru, Rh or Ir, and none confirms the model's growth from a chloride, or of a silicide or an aluminide. The model also missed our pass mark on published processes for Co, Cu, Ni, Pt, W and four nitrides, with no silicide or aluminide among them. They were listed beforehand, but the model was then changed after runs on closely related cycles, and a few weren't calculated. In rev-vdW-DF2 it grew the metal in 13 of 15 that did (7 if every adsorbate crowds every other, and 4 in RPBE), though two of those were only a Cu precursor's own decomposition. The count stayed at 13 until more of nitrogen's steps were added, which made it 14, but that came after these results had been seen, so the gain is no test. It grew the metal in just 2 of 12 more that had been set aside as poorer tests. It grew a conducting nitride in 2 of 10 that did, and only from 450 °C. Of 28 that gave an oxide, another nitride or nothing, it wrongly grew the conductor in 11 (4 with that crowding), and nothing in 14. With O₂ or O₃ as the only co-reactant, all 12 processes of Co, Cu, Ni and W really gave oxides, but it gave the metal in 7. It was off by a mean 122 K (23% of the absolute temperature; +89 K with its sign) in 11 lowest reported temperatures of growth, most of all on the nitrides, against 79 K for guessing their median. In 11 temperatures of decomposition, many only bounds and none on Cu or Ni, it was off by 264 K (51%; +264 K), or 135 K (26%; +84 K) with graphite, against 66 K. Those figures count as 650 °C the 2 that didn't grow below that, and the 7 that didn't decompose (1 with graphite)."], "members": [{"member": "Rh(100)", "note": "No temperature can be given in RPBE. The precursor's carbon has no sink in the model's main runs, so any that stays shuts the face, and limits the growth by assumption. A lack of deposition by the precursor alone, or a window's upper end, is therefore no sign that it's stable. In the other limit, if its carbon can also become graphite with no barrier, which may be too easy, the precursor alone first goes on depositing at 275 °C in rev-vdW-DF2. Only bare C atoms and chains become graphite, so any other fragments can jam the face, and delay that by over 100 K.", "rev-vdW-DF2": 548.0, "r²SCAN+rVV10": 598.0, "optB88-vdW": 573.0}, {"member": "Rh(111)", "note": "No temperature can be given in RPBE. The precursor's carbon has no sink in the model's main runs, so any that stays shuts the face, and limits the growth by assumption. A lack of deposition by the precursor alone, or a window's upper end, is therefore no sign that it's stable. In the other limit, if its carbon can also become graphite with no barrier, which may be too easy, the precursor alone first goes on depositing at 375 °C in rev-vdW-DF2. Only bare C atoms and chains become graphite, so any other fragments can jam the face, and delay that by over 100 K.", "rev-vdW-DF2": 648.0, "r²SCAN+rVV10": 673.0, "optB88-vdW": 673.0}, {"member": "Rh(211)", "note": "No temperature can be given in RPBE. With shared crowding, 598 K. In the model all sites are alike, and each fragment and top has the best place that was found, so on this face every site can act as the step's edge, and the terraces have no paths of their own. As the precursor lands, a ligand already lets go of much of its hold on the metal, so its binding includes that, and its first barriers aren't those of the whole molecule. Whether a search finds such a form is partly chance, and can make similar precursors' binding differ by over 2 eV. The precursor's carbon has no sink in the model's main runs, so any that stays shuts the face, and limits the growth by assumption. A lack of deposition by the precursor alone, or a window's upper end, is therefore no sign that it's stable. In the other limit, if its carbon can also become graphite with no barrier, which may be too easy, the precursor alone first goes on depositing at 300 °C in rev-vdW-DF2. Only bare C atoms and chains become graphite, so any other fragments can jam the face, and delay that by over 100 K.", "rev-vdW-DF2": 573.0, "r²SCAN+rVV10": 623.0, "optB88-vdW": 598.0}], "agreement": {"margin": 25.0, "all methods": {"on_each_member's_sign": {"agree": 3, "disagree": 0}, "on_each_pair's_order": {"agree": 2, "disagree": 0, "too_close_to_tell": 1}}, "r²SCAN+rVV10 against rev-vdW-DF2": {"on_each_member's_sign": {"agree": 3, "disagree": 0}, "on_each_pair's_order": {"agree": 2, "disagree": 0, "too_close_to_tell": 1}, "mean_difference": 41.7, "mean_absolute_difference_as_percent_of_the_mean_size": 7.1, "mean_absolute_difference_in_changes_between_members_as_percent_of_their_mean_size": 25.0}, "optB88-vdW against rev-vdW-DF2": {"on_each_member's_sign": {"agree": 3, "disagree": 0}, "on_each_pair's_order": {"agree": 2, "disagree": 0, "too_close_to_tell": 1}, "mean_difference": 25.0, "mean_absolute_difference_as_percent_of_the_mean_size": 4.2, "mean_absolute_difference_in_changes_between_members_as_percent_of_their_mean_size": 0.0}}}, {"quantity": "the width of the film's window of self-limited growth up to 400 °C, in K (25 for each temperature in it)", "methods_and_checks": ["Our own mean-field simulations of thermal ALD on one face of the film, every 25 °C from 50 to 650 °C, with rate constants from plane-wave DFT: rev-vdW-DF2's structures and vibrations, and each functional's single points. Doses are 10 Pa of the precursor for 2 s and 100 Pa of each co-reactant for 10 s. optB88-vdW is close kin to rev-vdW-DF2, and RPBE has no dispersion, which can give a molecule a false barrier to landing. The model has only the film's own surface and buries free carbon only where a quantity says so, so it can miss the decomposition that ends a real window. It assumes that by-products never return, so that an uphill cycle can run, that a dose of Si or B limits itself, and that just one layer of a compound film can react in a cycle, and mixes freely. It also assumes that H and a co-reactant's own species don't crowd the precursor's, though in DFT's layers they do. Many windows rest on that, so a note gives rev-vdW-DF2's value with shared crowding where it differs. Each cycle has its own list of steps, whose choice can change a carbon-bearing precursor's growth hundreds of times, and decide whether there is any. A full layer can jam, since a step's products need their whole size in it, which can give a false lack of growth. Growth can be very sensitive to those sizes: making one residue 7% smaller cut one cycle's a hundredfold, and giving fragments that differ only in H their own sizes, in place of one, moved some onsets by over 200 K, in several functionals alike. Growth counts as the film's where it's near its composition, the precursor doesn't go on depositing with its residues, and no one foreign solid stays favoured, with over one atom a nm² of its foreign elements on the face, through all the doses (in unlimited growth, the precursor's) of the last cycle, or of most of the last ones where they swing. One usually is after some dose, so a real film may be impure. Growth doesn't count as self-limited where a longer dose of the precursor, or of a co-reactant with Al or Zn, was found to raise the deposit steeply, to several layers. All four functionals put every checked deposition from a halide, a carbonyl or RuO4 too far uphill, by about half of its enthalpy's mean size, so a lack of growth, or etching, may be false even where they agree. This model missed our pass mark against published processes (70% of each outcome right, and temperatures within 50 K, better than guessing their median and 75% in order). So did an earlier version, whose cases guided its changes. It ran at its own doses, on flat faces, and is fitted to no case, but wasn't built blind to any. Growth counted, self-limited or not, at any temperature that the paper tried, unless one foreign solid stayed favoured. The figures are rev-vdW-DF2's. Its new cases are too few for a pass. Of 6 processes that grew the metal, it grew it in 3, but all of those are just old cases with one more dose. In 6 that grew an oxide or a nitride, it grew no metal, but nothing else either. For 7 precursors, its temperatures of decomposition were a mean 219 K from the published ones (42% of the absolute temperature; +162 K with its sign), or 120 K (23%; +40 K) if their carbon can become graphite, against 85 K for guessing their median. Many of the published ones are only upper bounds, and one is disputed. On the old cases, which are no test of the changes, it grew the metal in 19 of the 24 that did (RPBE in 4, and rev-vdW-DF2 in 2 if every adsorbate crowds every other), and wrongly in 3 of the 11 that didn't. It was off by 78 K (16%; +58 K) in 18 lowest reported temperatures of growth, against 47 K for guessing, and by 267 K (50%; +255 K) in 8 of decomposition, or 126 K (24%; +37 K) with graphite, against 86 K. Temperatures outside 50 to 650 °C count as those ends, and without graphite 9 of the 15 precursors didn't decompose below 650 °C. Most of the processes that grew the metal burn the ligands of Ru, Rh or Ir, and none confirms the model's growth from a chloride, or of a silicide or an aluminide. The model also missed our pass mark on published processes for Co, Cu, Ni, Pt, W and four nitrides, with no silicide or aluminide among them. They were listed beforehand, but the model was then changed after runs on closely related cycles, and a few weren't calculated. In rev-vdW-DF2 it grew the metal in 13 of 15 that did (7 if every adsorbate crowds every other, and 4 in RPBE), though two of those were only a Cu precursor's own decomposition. The count stayed at 13 until more of nitrogen's steps were added, which made it 14, but that came after these results had been seen, so the gain is no test. It grew the metal in just 2 of 12 more that had been set aside as poorer tests. It grew a conducting nitride in 2 of 10 that did, and only from 450 °C. Of 28 that gave an oxide, another nitride or nothing, it wrongly grew the conductor in 11 (4 with that crowding), and nothing in 14. With O₂ or O₃ as the only co-reactant, all 12 processes of Co, Cu, Ni and W really gave oxides, but it gave the metal in 7. It was off by a mean 122 K (23% of the absolute temperature; +89 K with its sign) in 11 lowest reported temperatures of growth, most of all on the nitrides, against 79 K for guessing their median. In 11 temperatures of decomposition, many only bounds and none on Cu or Ni, it was off by 264 K (51%; +264 K), or 135 K (26%; +84 K) with graphite, against 66 K. Those figures count as 650 °C the 2 that didn't grow below that, and the 7 that didn't decompose (1 with graphite)."], "members": [{"member": "Rh(100)", "note": "With shared crowding, 175 K. The precursor's own deposition leaves 150 K of rev-vdW-DF2's window if its carbon can also become graphite with no barrier. At 275 °C rev-vdW-DF2 favours solid C after Rh(cod)Cp, by 0.59 eV an atom; and RhO2 after O2, by 0.46 eV an atom. The model keeps such atoms on top, for another dose to remove, so a real film may be less pure, or that solid. The precursor's carbon has no sink in the model's main runs, so any that stays shuts the face, and limits the growth by assumption. A lack of deposition by the precursor alone, or a window's upper end, is therefore no sign that it's stable. In the other limit, if its carbon can also become graphite with no barrier, which may be too easy, the precursor alone first goes on depositing at 275 °C in rev-vdW-DF2. Only bare C atoms and chains become graphite, so any other fragments can jam the face, and delay that by over 100 K. RhO2 leaves as fast as its vapour pressure in the model allows at 350 to 425 °C in RPBE. That rate is an upper bound, and the pressure can be several powers of ten off, so any etching, onset or end of growth there is unsure. Up to 400 °C the film is etched as RhO2 in only some functionals (375 to 400 °C in RPBE), so that may be their error. At 375 °C that gas's vapour pressure is about 1e-17 Pa in rev-vdW-DF2, 1e-23 Pa in r²SCAN+rVV10, 1e-18 Pa in optB88-vdW and 1e-5 Pa in RPBE. Near or below the simulated amounts of O*, DFT's layers rebuild the face or react, so their saturation is unsure, and a real face may go on reacting.", "rev-vdW-DF2": 275.0, "r²SCAN+rVV10": 250.0, "optB88-vdW": 250.0, "RPBE": 0.0}, {"member": "Rh(111)", "note": "With shared crowding, 125 K. The precursor's own deposition leaves 200 K of rev-vdW-DF2's window if its carbon can also become graphite with no barrier. At 300 °C rev-vdW-DF2 favours solid C after Rh(cod)Cp, by 0.87 eV an atom; and RhO2 after O2, by 0.40 eV an atom. The model keeps such atoms on top, for another dose to remove, so a real film may be less pure, or that solid. The precursor's carbon has no sink in the model's main runs, so any that stays shuts the face, and limits the growth by assumption. A lack of deposition by the precursor alone, or a window's upper end, is therefore no sign that it's stable. In the other limit, if its carbon can also become graphite with no barrier, which may be too easy, the precursor alone first goes on depositing at 375 °C in rev-vdW-DF2. Only bare C atoms and chains become graphite, so any other fragments can jam the face, and delay that by over 100 K. RhO2 leaves as fast as its vapour pressure in the model allows at 350 to 400 °C in RPBE. That rate is an upper bound, and the pressure can be several powers of ten off, so any etching, onset or end of growth there is unsure. At 150 °C in optB88-vdW the cycles don't settle, but swing, and their mean is given. Such swings need the model's uniform layer, and may not be real. Up to 400 °C the film is etched as RhO2 in only some functionals (375 to 400 °C in RPBE), so that may be their error. At 375 °C that gas's vapour pressure is about 1e-17 Pa in rev-vdW-DF2, 1e-23 Pa in r²SCAN+rVV10, 1e-18 Pa in optB88-vdW and 1e-5 Pa in RPBE.", "rev-vdW-DF2": 250.0, "r²SCAN+rVV10": 250.0, "optB88-vdW": 275.0, "RPBE": 0.0}, {"member": "Rh(211)", "note": "With shared crowding, 200 K. The precursor's own deposition leaves 125 K of rev-vdW-DF2's window if its carbon can also become graphite with no barrier. At 300 °C rev-vdW-DF2 favours solid C after Rh(cod)Cp, by 0.91 eV an atom; and RhO2 after O2, by 0.44 eV an atom. The model keeps such atoms on top, for another dose to remove, so a real film may be less pure, or that solid. In the model all sites are alike, and each fragment and top has the best place that was found, so on this face every site can act as the step's edge, and the terraces have no paths of their own. As the precursor lands, a ligand already lets go of much of its hold on the metal, so its binding includes that, and its first barriers aren't those of the whole molecule. Whether a search finds such a form is partly chance, and can make similar precursors' binding differ by over 2 eV. The precursor's carbon has no sink in the model's main runs, so any that stays shuts the face, and limits the growth by assumption. A lack of deposition by the precursor alone, or a window's upper end, is therefore no sign that it's stable. In the other limit, if its carbon can also become graphite with no barrier, which may be too easy, the precursor alone first goes on depositing at 300 °C in rev-vdW-DF2. Only bare C atoms and chains become graphite, so any other fragments can jam the face, and delay that by over 100 K. RhO2 leaves as fast as its vapour pressure in the model allows at 350 to 425 °C in RPBE. That rate is an upper bound, and the pressure can be several powers of ten off, so any etching, onset or end of growth there is unsure. At 200 °C in r²SCAN+rVV10; 50 °C in RPBE the cycles don't settle, but swing, and their mean is given. Such swings need the model's uniform layer, and may not be real. Up to 400 °C the film is etched as RhO2 in only some functionals (375 to 400 °C in RPBE), so that may be their error. At 375 °C that gas's vapour pressure is about 1e-17 Pa in rev-vdW-DF2, 1e-23 Pa in r²SCAN+rVV10, 1e-18 Pa in optB88-vdW and 1e-5 Pa in RPBE. Near or below the simulated amounts of O*, DFT's layers rebuild the face or react, so their saturation is unsure, and a real face may go on reacting.", "rev-vdW-DF2": 250.0, "r²SCAN+rVV10": 250.0, "optB88-vdW": 225.0, "RPBE": 0.0}], "agreement": {"margin": 25.0, "all methods but RPBE": {"on_each_member's_sign": {"agree": 3, "disagree": 0}, "on_each_pair's_order": {"agree": 0, "disagree": 0, "too_close_to_tell": 3}}, "all methods": {"on_each_member's_sign": {"agree": 0, "disagree": 0, "too_close_to_tell": 3}, "on_each_pair's_order": {"agree": 0, "disagree": 0, "too_close_to_tell": 3}}, "r²SCAN+rVV10 against rev-vdW-DF2": {"on_each_member's_sign": {"agree": 3, "disagree": 0}, "on_each_pair's_order": {"agree": 0, "disagree": 0, "too_close_to_tell": 3}, "mean_difference": -8.33, "mean_absolute_difference_as_percent_of_the_mean_size": 3.2, "mean_absolute_difference_in_changes_between_members_as_percent_of_their_mean_size": null}, "optB88-vdW against rev-vdW-DF2": {"on_each_member's_sign": {"agree": 3, "disagree": 0}, "on_each_pair's_order": {"agree": 0, "disagree": 0, "too_close_to_tell": 3}, "mean_difference": -8.33, "mean_absolute_difference_as_percent_of_the_mean_size": 9.7, "mean_absolute_difference_in_changes_between_members_as_percent_of_their_mean_size": null}, "RPBE against rev-vdW-DF2": {"on_each_member's_sign": {"agree": 0, "disagree": 0, "too_close_to_tell": 3}, "on_each_pair's_order": {"agree": 0, "disagree": 0, "too_close_to_tell": 3}, "mean_difference": -258.0, "mean_absolute_difference_as_percent_of_the_mean_size": 100.0, "mean_absolute_difference_in_changes_between_members_as_percent_of_their_mean_size": null}}}]}